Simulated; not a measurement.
{"property": "binding of a point defect to a dislocation", "host": "Ru", "host_structure": "hcp", "dislocation": "prismatic ⟨a⟩ edge dislocation", "burgers_vector": "1/3⟨11-20⟩, 2.69 Å long", "line": "[0001]", "glide_plane": "{1-100}", "defect": "Ag in place of Ru", "series": ["Substitutes for Ru, and its vacancy, at the prismatic ⟨a⟩ edge dislocation in Ru, by defect", "Ag in place of Ru at the dislocations of Ru, by dislocation", "Substitutional Ag at the prismatic ⟨a⟩ edge dislocation in hcp elements, by host"], "definition": "The defect's energy in the perfect crystal less that at its best place found at the core, each over the same cell without it, so that a positive value means attraction. The defect is defined by the atoms added and removed, and may take any shape.", "cell": "A periodic cell of 648 atoms, 8.5 Å long along the line, has two straight dislocations of opposite sign. Each lies 21 Å from the nearest other, and the cell was strained to cancel its mean normal stresses across the line, which leaves shear stresses of up to 0.3 GPa. Like dislocations repeat every 37 Å on a glide plane, which makes a split or spread core narrower than a lone one. One dislocation takes the defect.", "method": "Plane-wave PAW DFT in our DFT code, at 0 K, with no vibrations or spin–orbit coupling. Every run has a cutoff of 330 eV (the middle of its fade, and below the program's default for many elements), with our DFT code's larger frozen core for Ru, and Gaussian smearing of 0.25 eV. PBEsol relaxed the structures, at its own lattice. The values in r²SCAN and RPBE are single points on those, scaled to each one's own volume. Each supercell's energy follows our DFT code's search for lower electronic states, magnetic ones included. The reference is a perfect supercell of 256 atoms with the same length along the line. Forces are under 0.02 eV/Å, with the atoms over 11 Å across the line from the defect held, on a 1×1×2 k-mesh that is shifted by a quarter step. Half-shifted meshes of 2×2×7 and 3×3×7 in the two cells, run from the same moments with no new search, change PBEsol's binding by +0.05 eV, which is added to each method's value. They also decide between places within 0.08 eV.", "search": "At the core the learned potential PET-MAD made 47 relaxations, from unlike sites and from random leaps. DFT relaxed 5 structures: the lowest of those and some sites picked for their strain or bonding. The perfect crystal was searched likewise, with 1 in DFT.", "known_errors": "This kind of calculation narrowly missed its check against measurements. r²SCAN gave 9 of 13 bindings within a factor of 1.5 (median error 18%), while H in Al, N in Fe, O in Ta and Ag in Al were 36 to 70% too weak. Differences between like cases had 13 of 16 signs right, but a median error of 53%, where 50% was allowed. That covers only the hosts Al, Fe, Ni, Cu, Ag, Ta and W. In a test with embedded-atom potentials, this cell bound a vacancy 27% more strongly in Mg and 57% more strongly in Zr than a cell over twice as wide. In 5 DFT repeats, a line at least half as long again changed the binding by 0.015 eV (3%) on average. In 11 random cases, a search twice as wide and from another seed changed none by over 0.03 eV (3%). On nine bindings in Al, Cu, Mo and W, eight of them in smaller cells, r²SCAN in VASP differed by 0.012 eV (2%) on average, and by at most 0.035 eV (9%). On 27 in Al, Nb and Ta it differed by 0.029 eV (4%) on average, and most for Fe, whose moments differed too: by 0.12 eV (14%) in Ta, and by 0.23 eV in Nb, where our DFT code found no binding. In 58 tests of r²SCAN, PBEsol and RPBE on small cells, these settings gave forces within 0.5% of those at 600 eV with the default cores.", "binding_energy_eV": {"PBEsol": 1.5, "r²SCAN": 1.62, "RPBE": 1.55}, "agreement": "All find attraction. They span 0.12 eV, or 8% of their mean size.", "by_place": {"about": "PBEsol's binding at each unlike place that it relaxed, on the relaxations' mesh, plus the finer meshes' change of the best place's binding. So the other rows can be 0.1 eV off.", "columns": ["x from the core's middle (Å)", "y", "the clean site's volume (% over the crystal's)", "nearest atoms", "binding (eV)"], "rows": [[-1.0, 1.3, 21.2, "12 Ru at 2.67–3.27 Å", 1.5], [2.0, 1.3, 13.3, "13 Ru at 2.66–3.29 Å", 1.19], [0.6, 2.0, 11.1, "10 Ru at 2.52–3.14 Å", 0.96], [16.1, 0.2, 0.0, "12 Ru at 2.68–2.73 Å", -0.01, "between the dislocations"], [0.5, -3.7, -5.0, "12 Ru at 2.60–2.70 Å", -0.14]]}, "structures_in_PBEsol": {"about": "Of the main states. Atoms are given in Å from the guest, with z along the line, and at the core y normal to {1-100}. The crystal's nearest neighbours are 2.66 Å apart. A Löwdin charge depends on its basis, and suits only a comparison of the two places.", "clean_core": {"atoms_unlike_the_crystal's_by_common_neighbour_analysis_in_4.25_ang_of_line": {"bcc": 1, "other": 9}}, "at_the_core": {"ang_from_the_core's_middle": 1.6, "side": "away from the extra half-plane (stretched)", "clean_site's_Voronoi_volume_percent_over_the_crystal's": 21.2, "nearest_atoms": "12 Ru at 2.67–3.27 Å", "ang_off_its_site": 0.19, "host_atoms_that_moved_over_0.3_bonds": 0, "Lowdin_charge_e": 0.47, "moment_added_to_the_cell_muB": 0.0, "atoms": ["Ag 0.00 0.00 0.00", "Ru 0.11 -2.66 0.00", "Ru -1.63 2.19 0.00", "Ru 1.73 2.14 0.00", "Ru -1.76 0.67 -2.15", "Ru -1.76 0.67 2.14", "Ru 1.84 0.63 2.14", "Ru 1.83 0.63 -2.15", "Ru -1.09 -1.73 2.16", "Ru -1.09 -1.73 -2.17", "Ru 1.33 -1.69 -2.14", "Ru 1.33 -1.69 2.14", "Ru -3.27 -0.07 0.00", "Ru 3.44 -0.12 0.00", "Ru 0.06 2.72 2.11", "Ru 0.06 2.72 -2.11", "Ru -2.39 -2.52 0.00", "Ru 2.61 -2.56 0.00"]}, "in_the_perfect_crystal": {"nearest_atoms": "12 Ru at 2.68–2.73 Å", "ang_off_its_site": 0.0, "host_atoms_that_moved_over_0.3_bonds": 0, "Lowdin_charge_e": 0.57, "moment_added_to_the_cell_muB": 0.0, "atoms": ["Ag 0.00 0.00 0.00", "Ru -1.36 -0.78 -2.17", "Ru -1.36 -0.78 2.17", "Ru 1.37 -0.78 2.17", "Ru 0.00 1.58 2.17", "Ru 1.37 -0.78 -2.17", "Ru 0.00 1.58 -2.17", "Ru 1.36 -2.36 0.00", "Ru -1.36 2.36 0.00", "Ru 2.73 0.00 0.00", "Ru 1.36 2.37 0.00", "Ru -1.37 -2.36 0.00", "Ru -2.73 0.00 0.00", "Ru 0.00 -3.10 -2.13", "Ru -2.69 1.55 -2.13", "Ru 0.00 -3.10 2.13", "Ru -2.69 1.56 2.13", "Ru 2.69 1.56 2.13", "Ru 2.69 1.56 -2.13"]}}, "run_times": ["PBEsol relaxation of the host alone in the dipole's cell, with a search for lower electronic states, in our DFT code (648 atoms): 195 s on one H200.", "a search of a defect's sites and shapes, with the learned potential PET-MAD, 2 runs (256 to 648 atoms): 76 to 333 s each on 16 vCPUs (AMD EPYC).", "PBEsol relaxation of the defect in the dipole's cell, with a search for lower electronic states, in our DFT code, 4 runs (648 atoms): 143 to 157 s each on one H200.", "PBEsol relaxation of the defect in the dipole's cell, with a search for lower electronic states, in our DFT code (648 atoms): 147 s on one H100.", "PBEsol single point of the host alone in the dipole's cell, on a finer mesh, in our DFT code (648 atoms): 81 s on one H200.", "PBEsol single point of the defect in the dipole's cell, on a finer mesh, in our DFT code (648 atoms): 79 s on one H200.", "r²SCAN single point of the defect in the dipole's cell, with a search for lower electronic states, in our DFT code (648 atoms): 269 s on one H200.", "r²SCAN single point of the host alone in the dipole's cell, with a search for lower electronic states, in our DFT code (648 atoms): 259 s on one H200.", "RPBE single point of the defect in the dipole's cell, with a search for lower electronic states, in our DFT code (648 atoms): 145 s on one H200.", "RPBE single point of the host alone in the dipole's cell, with a search for lower electronic states, in our DFT code (648 atoms): 136 s on one H200.", "PBEsol relaxation of the host alone in the perfect supercell, with a search for lower electronic states, in our DFT code (256 atoms): 602 s on 16 vCPUs (AMD EPYC).", "PBEsol relaxation of the defect in the perfect supercell, with a search for lower electronic states, in our DFT code (256 atoms): 654 s on 16 vCPUs (AMD EPYC).", "PBEsol single point of the host alone in the perfect supercell, on a finer mesh, in our DFT code (256 atoms): 25 s on one H200.", "PBEsol single point of the defect in the perfect supercell, on a finer mesh, in our DFT code (256 atoms): 26 s on one H200.", "r²SCAN single point of the defect in the perfect supercell, with a search for lower electronic states, in our DFT code (256 atoms): 1,024 s on 16 vCPUs (AMD EPYC).", "r²SCAN single point of the host alone in the perfect supercell, with a search for lower electronic states, in our DFT code (256 atoms): 907 s on 16 vCPUs (AMD EPYC).", "RPBE single point of the defect in the perfect supercell, with a search for lower electronic states, in our DFT code (256 atoms): 771 s on 16 vCPUs (AMD EPYC).", "RPBE single point of the host alone in the perfect supercell, with a search for lower electronic states, in our DFT code (256 atoms): 582 s on 16 vCPUs (AMD EPYC)."]}